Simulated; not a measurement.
{"material": "amorphous As₃₅Ge₁₀Se₃₅.₈Te₁₉.₂", "family": "chalcogenide glasses", "design": {"Ge": 10, "As": 35, "Sb": 0, "Si": 0, "Ga": 0, "chalcogens": {"Se": 65, "Te": 35}}, "nominal_atomic_percent": {"As": 35, "Ge": 10, "Se": 35.75, "Te": 19.25}, "method": "One small cell of this glass, which a learned potential quenched from the melt. r²SCAN-D3 in the DFT code relaxed the atoms without spin, in a cell whose volume the potential had set, and HSE06 was run on the result. A gap lies between a cell's highest filled and lowest empty levels at Γ. The gap without tail states leaves about four orbitals per hundred atoms out of each band. The formation energy is from the elements' crystals, with no correction. The quench is many orders of magnitude faster than any real melt's, and the glass has no hydrogen or pores, so a deposited film may be denser or lighter. This composition may crystallise or unmix when it is really melted. In tests r²SCAN-D3 lowered the potential's resting cells by 20 to 75 meV/atom, so the potential's structures are approximate.", "check_against_measurements": "None of these values has been checked against measurements.", "atoms_in_the_cell": {"As": 28, "Ge": 8, "Se": 29, "Te": 16}, "shows_crystalline_order": false, "formation_energy_ev_per_atom": -0.001, "r2scan_gap_ev": 0.547, "r2scan_gap_without_tail_states_ev": 1.288, "hse06_gap_ev": 0.878, "hse06_gap_without_tail_states_ev": 1.698, "relaxation": {"converged": true, "steps": 22, "energy_change_ev": -2.181, "largest_force_left_ev_per_angstrom": 0.054}, "structure_from_the_learned_potential": {"cubic_cell_side_angstrom": 13.684, "positions_angstrom": {"As": [[0.125, 12.119, 3.781], [3.859, 13.067, 7.731], [3.565, 10.96, 9.076], [10.1, 7.207, 7.44], [11.605, 10.864, 4.355], [0.769, 0.75, 12.805], [6.375, 7.622, 8.533], [4.236, 7.347, 7.261], [7.58, 9.252, 5.325], [2.637, 2.557, 12.654], [7.41, 12.32, 3.202], [6.366, 13.227, 8.035], [6.219, 2.701, 1.082], [0.442, 9.123, 2.01], [11.951, 12.309, 9.186], [8.692, 11.453, 5.11], [2.568, 5.352, 10.251], [11.111, 4.98, 7.115], [1.998, 3.374, 4.55], [3.401, 0.949, 2.355], [9.515, 10.201, 11.463], [6.348, 1.329, 10.984], [7.671, 9.119, 0.684], [3.17, 12.449, 11.098], [8.444, 13.051, 13.49], [6.251, 1.967, 8.559], [8.746, 2.054, 11.134], [13.515, 5.545, 7.039]], "Ge": [[12.204, 2.813, 4.554], [4.425, 8.524, 13.47], [13.485, 11.384, 7.402], [2.416, 10.759, 12.759], [12.934, 3.523, 0.358], [4.658, 0.583, 4.483], [10.173, 0.704, 7.502], [5.663, 7.444, 3.008]], "Se": [[1.045, 13.405, 10.614], [1.463, 10.018, 8.462], [12.604, 2.129, 12.142], [8.599, 2.43, 8.102], [4.232, 12.151, 5.525], [9.766, 12.133, 8.128], [6.525, 8.209, 12.435], [4.19, 10.715, 0.688], [3.716, 5.196, 8.138], [12.298, 9.651, 6.298], [11.183, 5.135, 0.471], [6.655, 12.69, 10.362], [9.891, 8.948, 13.487], [6.898, 9.786, 7.589], [0.21, 3.113, 6.401], [4.14, 3.242, 2.289], [3.97, 6.893, 1.439], [11.827, 9.056, 2.79], [7.003, 0.858, 4.135], [9.0, 1.723, 13.537], [7.817, 7.117, 2.083], [12.126, 1.019, 8.774], [5.524, 9.575, 4.021], [2.614, 2.937, 10.298], [11.41, 9.305, 10.277], [2.609, 8.524, 11.937], [1.573, 10.218, 3.841], [9.438, 12.652, 1.966], [0.55, 13.094, 5.951]], "Te": [[1.46, 4.769, 13.561], [5.231, 0.283, 0.594], [7.798, 5.971, 7.078], [8.086, 4.593, 11.4], [3.893, 2.428, 6.158], [2.246, 5.974, 4.472], [10.274, 6.994, 10.045], [11.036, 5.177, 4.43], [10.503, 0.865, 4.954], [9.695, 3.899, 2.102], [5.644, 4.168, 12.598], [13.649, 5.541, 9.652], [10.656, 12.462, 12.159], [13.397, 1.906, 2.379], [5.04, 5.888, 5.091], [0.119, 11.108, 0.248]]}}, "structure_relaxed_by_dft": {"cubic_cell_side_angstrom": 13.684, "positions_angstrom": {"As": [[13.564, 11.681, 3.9], [3.957, 13.245, 7.924], [3.807, 11.193, 9.343], [9.718, 7.507, 7.371], [11.882, 9.925, 4.547], [0.796, 1.002, 12.798], [5.924, 7.859, 8.56], [4.051, 7.377, 6.998], [7.456, 9.435, 5.426], [2.719, 2.71, 12.424], [7.035, 12.444, 3.568], [6.464, 13.132, 7.975], [6.704, 2.633, 1.03], [1.058, 9.02, 1.962], [12.045, 12.215, 9.337], [8.622, 11.524, 5.13], [2.413, 5.354, 10.021], [10.827, 5.269, 7.141], [1.935, 3.337, 4.036], [3.385, 0.623, 2.304], [9.673, 10.28, 11.736], [6.37, 1.313, 10.77], [7.759, 9.184, 0.785], [3.228, 12.584, 11.329], [8.268, 12.845, 13.545], [6.544, 1.918, 8.318], [8.745, 1.977, 11.075], [13.213, 5.742, 6.732]], "Ge": [[11.728, 3.061, 4.486], [4.688, 8.442, 13.422], [13.617, 11.15, 7.645], [2.605, 10.67, 12.755], [12.925, 3.756, 0.181], [4.497, 0.619, 4.548], [10.391, 0.498, 7.335], [5.666, 7.676, 3.145]], "Se": [[1.035, 13.373, 10.78], [1.883, 10.007, 8.57], [12.587, 2.235, 12.041], [8.939, 2.295, 8.137], [4.058, 12.244, 5.73], [10.073, 11.896, 7.889], [6.81, 8.098, 12.486], [4.42, 10.623, 0.655], [3.883, 5.217, 8.087], [12.838, 9.119, 6.63], [11.392, 5.526, 0.152], [6.888, 12.638, 10.316], [10.03, 8.974, 0.083], [6.849, 9.895, 7.736], [13.313, 3.3, 6.299], [3.499, 3.008, 2.172], [4.13, 6.926, 1.504], [12.618, 8.323, 2.927], [6.827, 1.08, 4.406], [8.707, 1.626, 13.653], [7.919, 7.438, 2.479], [12.362, 0.833, 8.643], [5.284, 9.708, 4.252], [2.553, 2.944, 10.021], [11.536, 9.298, 10.568], [2.952, 8.46, 11.825], [1.857, 10.324, 3.77], [8.962, 12.345, 2.11], [0.218, 12.81, 5.94]], "Te": [[1.504, 4.906, 13.199], [5.369, 0.352, 0.624], [7.535, 6.037, 7.549], [8.233, 4.518, 11.425], [3.405, 2.444, 6.021], [2.343, 5.917, 4.326], [9.944, 7.374, 9.99], [10.224, 5.173, 4.46], [10.513, 0.76, 4.752], [9.578, 4.42, 1.504], [5.832, 4.106, 12.657], [13.581, 5.754, 9.321], [10.693, 12.581, 12.518], [12.792, 2.126, 2.241], [5.075, 5.814, 5.012], [0.283, 10.883, 0.205]]}}, "run_times": ["a learned potential's quench at 0.5 K/ps in LAMMPS, 4 melts to a run, 4 runs (400 atoms): 6,043 to 6,833 s each on 4 vCPUs (AMD EPYC).", "a learned potential's quench of 6 small cells in LAMMPS (79 atoms): 244 s on 4 vCPUs (AMD EPYC).", "r²SCAN-D3 relaxation, 6 runs (79 to 81 atoms): 214 to 385 s each on 16 vCPUs (AMD EPYC).", "r²SCAN-D3 single point, 6 runs (79 to 81 atoms): 9 to 22 s each on 16 vCPUs (AMD EPYC, Intel Xeon).", "HSE06 single point, 6 runs (79 to 81 atoms): 31 to 96 s each on 16 vCPUs (AMD EPYC, Intel Xeon)."]}